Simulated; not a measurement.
{"material": "I4₁/amd Sn(100) on P-3m1 Cs₂PtC₂(10-10)", "family": "metals on semiconductors and insulators", "design": {"substrate": "Cs2PtC2", "film": "Sn", "fit": 1}, "method": "One abrupt interface between two stoichiometric slabs in vacuum, at 0 K, with the film strained to the substrate. Indices are on the axes of each space group's standard setting. Each crystal was relaxed beforehand in r²SCAN+rVV10 in VASP. The learned potential PET-MAD ranked its faces and endings, and with D3 chose the arrangement, and but for magnetic metals and some other magnets set the film's thinning and inner displacements and each slab's far face, which DFT holds as they are. r²SCAN+rVV10 in our DFT code (PAW, 480 eV, dipole correction) relaxed up to 6 Å on each side of the interface, and the same atoms of each slab alone, for up to three pairs of endings. The values are those of the pair with the highest work of separation less the cost of its two cuts, which is the potential's less what the bare slabs gain in DFT. Band edges are those of the unstrained bulk crystals in HSE06, plus any spin–orbit shift from r²SCAN in VASP, lined up by the atoms' potentials in each slab's middle, and followed to the interface along any field there.", "check_against_measurements": {"summary": "The barriers were compared with published measurements on 249 pairs, whatever face was measured and with a pair's two barriers related by its measured gap, and were 0.45 eV off for electrons and 0.53 for holes (root mean square), with the largest misses on wide gaps. Their differences between two substrates under one metal beat predicting none, though for electrons only narrowly without the gaps of over 5 eV, but those between two metals on one substrate didn't: they were 0.44 eV off against 0.38, though 70% of those measured at 0.2 eV or more had the right sign. The works were compared with those of 62 pairs, mostly from liquid drops on ceramics or glass and then raised by 28% (the median by which the solid metals' calculated surface energies exceed their liquids' measured surface tensions), and were 0.76 J/m² too high on average, most of all on nitrides, SiC and diamond, and their differences were worse than predicting none (1.04 against 0.54 J/m²). The dipole is unchecked. Where two metals' barriers were calculated to differ by 0.65 eV or more, the measured difference was typically a third of that, so a ranking of metals is the calculation's, and may not hold in real contacts. The 25 electron barriers that were calculated at 0.6 eV or less, with 1.5 eV or more for holes, were 0.5 eV too low on average. About a fifth of the library was added after this comparison: most of its magnets, ordered alloys and semimetals, every crystal of over 24 atoms, and those with Pr, Nd or a noble gas. Eleven electron barriers with those metals, seven of them Cr's, were then 0.77 eV off, or 0.43 without Cr on BN, which was 2.2 eV too low. Three more were stopped unfinished.", "properties": {"electron barrier": {"bar": "missed, with an error in a change of substrate of 0.63 eV, against a bar of 0.40 and 1.31 for predicting no change", "least_change_taken_as_resolved": "0.65 eV"}, "hole barrier": {"bar": "missed, with an error in a change of substrate of 0.80 eV, against a bar of 0.40 and 1.71 for predicting no change", "least_change_taken_as_resolved": "0.8 eV"}}, "failed": {"a barrier's change between two metals on one substrate": "an error of 0.44 eV, against a bar of 0.40 and 0.38 for predicting no change", "work of separation": "an error in a change of 1.04 J/m², against a bar of 0.45 and 0.54 for predicting no change"}}, "known_limit": "Against measurements of liquid metals on crystals with a gap, this method's works of separation did worse than predicting no change. They are those of ideal, clean faces, and can be many times the measured ones, above all on diamond, SiC and nitrides.", "warnings": ["Nothing tests how far the two crystals would react in time, or whether this interface could be grown. Other faces, endings or oxygen contents can give very different values."], "caution": "Some of these results are doubtful; see the notes after them.", "substrate": {"formula": "Cs2PtC2", "space_group": "P-3m1", "lattice_lengths_A": [5.638, 5.638, 5.199], "face": "(10-10)", "cells_in_the_ending": 1, "outer_planes_before_relaxing": "Cs, PtC₂ at 1.6 Å", "on_the_relaxed_bare_face": "each element's outermost atom lies at a depth of 0.0 Å for Cs, 1.5 Å for C and 1.5 Å for Pt", "hse06_gap_eV": 1.51, "r2scan_rvv10_gap_without_spin_orbit_coupling_eV": 1.31, "spin_orbit_coupling_included": true, "bare_ionisation_energy_eV": 1.82, "bare_electron_affinity_eV": 0.3}, "film": {"formula": "Sn", "space_group": "I4_1/amd", "lattice_lengths_A": [5.836, 5.836, 3.185], "face": "(100)", "cells_in_the_ending": 1, "outer_planes_before_relaxing": "Sn₂, Sn₂ at 2.9 Å", "note": "The lattice lengths are the unstrained crystal's, and the bare levels the strained film's.", "bare_work_function_eV": 4.06}, "fit": "5 cells of Sn(100) on 3 of Cs₂PtC₂(10-10), with [010] along [1-210], in 87.9 Å² and 115 atoms; the film is strained by −2.1% and −3.4% in the plane and +2.1% along its normal", "values": {"electron_barrier_eV": 1.47, "hole_barrier_eV": 0.04, "work_of_separation_J_per_m2": 0.37, "shortest_distance_across_A": 3.94, "interface_dipole_eV": 2.29}, "standard_errors": {"electron_barrier_eV": 0.2, "hole_barrier_eV": 0.2, "interface_dipole_eV": 0.2}, "definitions": {"electron_barrier_eV": "The substrate's conduction edge less the Fermi level.", "hole_barrier_eV": "The Fermi level less the substrate's valence edge.", "work_of_separation_J_per_m2": "The energy to part the interface into two relaxed slabs, with the film still strained.", "shortest_distance_across_A": "The shortest distance between an atom of the substrate and one of the film.", "interface_dipole_eV": "How far joining raises the film's levels against the substrate's, from where a common vacuum level puts them.", "standard_errors": "Rough allowances for tied endings, a field in a slab, charge in r²SCAN's bands or a semimetal's gap on the k-mesh. They aren't statistical, and leave out the method's own error."}, "search": ["the learned potential PET-MAD, with D3's dispersion, relaxed 32 placings, and has a work of separation of 0.38 J/m² for this one", "Cs₂PtC₂ ends, before relaxing and in one cell of its face, in Cs, PtC₂ at 1.6 Å", "Sn ends, before relaxing and in one cell of its face, in Sn₂, Sn₂ at 2.9 Å"], "other_endings": [], "bonding": "shortest distance across 3.94 Å (Sn–Cs, the film's atom first); contacts within 1.17 times their covalent radii and 0.7 Å of both atoms' shortest: Sn–Cs 13.6 per nm² at 3.94–4.42 Å", "structure": {"cell_A": [[0.0, 5.638, 0.0], [-15.596, 0.0, 0.0], [0.0, 0.0, 50.4]], "symbols": "Cs Pt C C Cs Cs Pt C C Cs Cs Pt C C Cs Cs Pt C C Cs Cs Pt C C Cs Cs Pt C C Cs Cs Pt C C Cs Cs Pt C C Cs Cs Pt C C Cs Cs Pt C C Cs Cs Pt C C Cs Cs Pt C C Cs Cs Pt C C Cs Cs Pt C C Cs Cs Pt C C Cs Sn Sn Sn Sn Sn Sn Sn Sn Sn Sn Sn Sn Sn Sn Sn Sn Sn Sn Sn Sn Sn Sn Sn Sn Sn Sn Sn Sn Sn Sn Sn Sn Sn Sn Sn Sn Sn Sn Sn Sn", "substrate_atoms": 75, "positions_from_the_learned_potential_A": [[-6.79, 2.84, 7.51], [-10.11, 0.01, 9.07], [-6.88, 0.01, 9.1], [-8.14, 0.01, 9.08], [-8.97, 2.82, 10.76], [-6.64, 5.64, 12.32], [-10.4, 2.82, 13.95], [-7.16, 2.82, 13.95], [-8.43, 2.82, 13.95], [-8.96, 0.0, 15.58], [-6.64, 2.82, 17.21], [-10.4, 0.0, 18.84], [-7.16, 0.0, 18.84], [-8.43, 0.0, 18.84], [-8.96, 2.82, 20.46], [-6.64, 5.64, 22.09], [-10.4, 2.82, 23.72], [-7.16, 2.82, 23.72], [-8.43, 2.82, 23.72], [-8.96, 0.0, 25.32], [-6.73, 2.83, 27.02], [-10.41, 5.63, 28.48], [-7.18, 0.01, 28.51], [-8.45, 5.64, 28.49], [-9.11, 2.81, 30.39], [-1.59, 2.84, 7.51], [-4.91, 0.01, 9.07], [-1.68, 0.01, 9.1], [-2.94, 0.01, 9.08], [-3.77, 2.82, 10.76], [-1.44, 5.64, 12.32], [-5.2, 2.82, 13.95], [-1.96, 2.82, 13.95], [-3.23, 2.82, 13.95], [-3.76, 0.0, 15.58], [-1.44, 2.82, 17.21], [-5.2, 0.0, 18.84], [-1.96, 0.0, 18.84], [-3.23, 0.0, 18.84], [-3.76, 2.82, 20.46], [-1.44, 5.64, 22.09], [-5.2, 2.82, 23.72], [-1.96, 2.82, 23.72], [-3.23, 2.82, 23.72], [-3.76, 5.64, 25.32], [-1.52, 2.82, 27.02], [-5.22, 0.02, 28.48], [-1.98, 0.0, 28.51], [-3.25, 0.01, 28.49], [-3.94, 2.84, 30.39], [-11.99, 2.84, 7.51], [-15.31, 0.01, 9.07], [-12.07, 0.01, 9.1], [-13.34, 0.01, 9.08], [-14.16, 2.82, 10.76], [-11.84, 5.64, 12.32], [0.0, 2.82, 13.95], [-12.36, 2.82, 13.95], [-13.63, 2.82, 13.95], [-14.16, 0.0, 15.58], [-11.84, 2.82, 17.21], [0.0, 0.0, 18.84], [-12.36, 0.0, 18.84], [-13.63, 0.0, 18.84], [-14.16, 2.82, 20.46], [-11.84, 5.64, 22.09], [0.0, 2.82, 23.72], [-12.36, 2.82, 23.72], [-13.63, 2.82, 23.72], [-14.16, 5.63, 25.32], [-11.93, 2.81, 27.03], [-0.02, 5.63, 28.48], [-12.38, 5.62, 28.51], [-13.65, 5.62, 28.5], [-14.31, 2.8, 30.4], [-10.51, 1.41, 42.89], [-8.59, 4.23, 42.89], [-8.94, 4.23, 39.91], [-10.16, 1.4, 39.91], [-10.45, 1.4, 36.93], [-8.65, 4.22, 36.96], [-8.91, 4.25, 34.04], [-10.2, 1.4, 33.98], [-13.62, 1.41, 42.89], [-11.71, 4.23, 42.89], [-12.06, 4.23, 39.91], [-13.28, 1.4, 39.91], [-13.58, 1.4, 36.95], [-11.78, 4.22, 36.86], [-12.02, 4.21, 33.83], [-13.29, 1.38, 34.01], [-1.15, 1.41, 42.89], [-14.83, 4.23, 42.89], [-15.18, 4.23, 39.91], [-0.8, 1.4, 39.91], [-1.09, 1.41, 36.88], [-14.88, 4.22, 36.95], [-15.16, 4.26, 34.0], [-0.84, 1.43, 33.87], [-4.27, 1.41, 42.89], [-2.35, 4.23, 42.89], [-2.7, 4.23, 39.91], [-3.92, 1.4, 39.91], [-4.22, 1.41, 36.96], [-2.41, 4.22, 36.93], [-2.66, 4.23, 33.96], [-3.95, 1.37, 34.04], [-7.39, 1.41, 42.89], [-5.47, 4.23, 42.89], [-5.82, 4.23, 39.91], [-7.04, 1.4, 39.91], [-7.33, 1.4, 36.88], [-5.53, 4.22, 36.9], [-5.81, 4.22, 33.9], [-7.06, 1.4, 33.88]], "relaxed_positions_A": [[-6.79, 2.84, 7.51], [-10.11, 0.01, 9.07], [-6.88, 0.01, 9.1], [-8.14, 0.01, 9.08], [-8.97, 2.82, 10.76], [-6.64, 5.64, 12.32], [-10.4, 2.82, 13.95], [-7.16, 2.82, 13.95], [-8.43, 2.82, 13.95], [-8.96, 0.0, 15.58], [-6.64, 2.82, 17.21], [-10.4, 0.0, 18.84], [-7.16, 0.0, 18.84], [-8.43, 0.0, 18.84], [-8.96, 2.82, 20.46], [-6.64, 5.64, 22.09], [-10.4, 2.82, 23.72], [-7.16, 2.82, 23.72], [-8.43, 2.82, 23.72], [-8.97, 0.0, 25.36], [-6.67, 2.82, 27.01], [-10.47, 5.66, 28.6], [-7.23, 0.01, 28.63], [-8.5, 5.66, 28.61], [-8.93, 2.86, 30.39], [-1.59, 2.84, 7.51], [-4.91, 0.01, 9.07], [-1.68, 0.01, 9.1], [-2.94, 0.01, 9.08], [-3.77, 2.82, 10.76], [-1.44, 5.64, 12.32], [-5.2, 2.82, 13.95], [-1.96, 2.82, 13.95], [-3.23, 2.82, 13.95], [-3.76, 0.0, 15.58], [-1.44, 2.82, 17.21], [-5.2, 0.0, 18.84], [-1.96, 0.0, 18.84], [-3.23, 0.0, 18.84], [-3.76, 2.82, 20.46], [-1.44, 5.64, 22.09], [-5.2, 2.82, 23.72], [-1.96, 2.82, 23.72], [-3.23, 2.82, 23.72], [-3.78, 5.64, 25.36], [-1.47, 2.81, 27.01], [-5.27, -0.0, 28.61], [-2.03, -0.02, 28.62], [-3.31, -0.01, 28.61], [-3.69, 2.81, 30.39], [-11.99, 2.84, 7.51], [-15.31, 0.01, 9.07], [-12.07, 0.01, 9.1], [-13.34, 0.01, 9.08], [-14.16, 2.82, 10.76], [-11.84, 5.64, 12.32], [0.0, 2.82, 13.95], [-12.36, 2.82, 13.95], [-13.63, 2.82, 13.95], [-14.16, 0.0, 15.58], [-11.84, 2.82, 17.21], [0.0, 0.0, 18.84], [-12.36, 0.0, 18.84], [-13.63, 0.0, 18.84], [-14.16, 2.82, 20.46], [-11.84, 5.64, 22.09], [0.0, 2.82, 23.72], [-12.36, 2.82, 23.72], [-13.63, 2.82, 23.72], [-14.17, 5.64, 25.35], [-11.87, 2.83, 27.0], [-0.07, 5.62, 28.6], [-12.43, 5.65, 28.62], [-13.7, 5.63, 28.6], [-14.11, 2.8, 30.38], [-10.5, 1.4, 42.83], [-8.58, 4.22, 42.83], [-8.93, 4.22, 39.84], [-10.15, 1.4, 39.84], [-10.43, 1.4, 36.9], [-8.68, 4.22, 36.95], [-8.68, 4.24, 34.07], [-10.43, 1.39, 33.99], [-13.62, 1.4, 42.83], [-11.7, 4.22, 42.83], [-12.05, 4.22, 39.84], [-13.27, 1.4, 39.84], [-13.56, 1.4, 36.94], [-11.78, 4.21, 36.53], [-11.75, 4.23, 33.5], [-13.54, 1.39, 34.07], [-1.14, 1.4, 42.83], [-14.82, 4.22, 42.83], [-15.17, 4.22, 39.84], [-0.79, 1.4, 39.84], [-1.06, 1.41, 36.53], [-14.88, 4.22, 36.94], [-14.89, 4.24, 34.05], [-1.08, 1.39, 33.51], [-4.26, 1.4, 42.83], [-2.34, 4.22, 42.83], [-2.69, 4.22, 39.84], [-3.91, 1.4, 39.84], [-4.17, 1.4, 36.94], [-2.41, 4.22, 36.91], [-2.4, 4.23, 34.0], [-4.16, 1.37, 34.06], [-7.38, 1.4, 42.83], [-5.46, 4.22, 42.83], [-5.81, 4.22, 39.84], [-7.03, 1.4, 39.84], [-7.29, 1.41, 36.74], [-5.55, 4.22, 36.76], [-5.55, 4.22, 33.81], [-7.29, 1.39, 33.78]], "largest_force_eV_per_A": 0.051}, "notes_on_the_results": {"warnings": ["The Fermi level has reached r²SCAN's own valence band, whose carriers hold it back, so the barriers are less sure. The edges are read just behind the relaxed atoms.", "In the joined cell, through much of the slab of Sn, some distances between neighbours have changed by about 0.3 Å beyond any strain, so it may no longer have the structure that is named."]}, "run_times": ["structure search with the learned potential PET-MAD and D3 (115 atoms): 189 s on 16 vCPUs (AMD EPYC).", "r²SCAN+rVV10 potentials and edges of a bulk crystal in our DFT code (5 atoms): 6 s on 16 vCPUs (AMD EPYC).", "HSE06 band edges of a bulk crystal in our DFT code (5 atoms): 8 s on 16 vCPUs (AMD EPYC).", "r²SCAN+rVV10 relaxation of a slab in our DFT code, 3 runs (40 to 115 atoms): 157 to 1,320 s each on 16 vCPUs (Intel Xeon).", "r²SCAN+rVV10 single point of a slab in our DFT code, 3 runs (40 to 115 atoms): 61 to 492 s each on 16 vCPUs (Intel Xeon)."]}